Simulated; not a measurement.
{"formula": "Mn2Pd9Ga", "space_group": "P4/mmm", "property": "orbital make-up of the electronic states", "method": {"name": "r²SCAN, with Löwdin's projections of the states", "program": "our DFT code", "known_error": "In our tests on 61 crystals, our DFT code and VASP agreed within 0.05 eV on a centre and 1 point on a share nine times in ten, but another choice of orbitals often changes a share by 10 to 60% of itself, and typically moves a centre by 0.1 eV, or by 0.3 for an early metal's d and 0.7 for a metal's p."}, "notes": ["Our DFT code projects the states on free atoms' orbitals, made orthogonal by Löwdin's method, and our own script averages over energy, so counts and shares are approximate.", "A shell's centre is the mean energy of the middle 80% of its filled states, over all its element's atoms, and its marks are the means around their 10% and 90% points. Its count includes its share of the bonds, so a formally empty shell has one too.", "Energies are from the Fermi level, and states are counted down to −12 eV, or −17 for Ga 4s and Ga 4p. A shell may have gaps between its marks, so its centre is a mean and needn't be a level. Weight in a distant band can pull a mark far out, and the centre too.", "Densities of states are of both spins, and are converged to about 5%, except beside narrow peaks and in dips. Those at the Fermi level are averaged over about 0.1 eV, so beside a steep edge they take in its tail.", "The rest of the states lies in shells that aren't named, such as most elements' outer s, or in no orbital, as between the atoms. Most metals' empty p shells aren't projected on, so their neighbours' counts and shares take in part of that weight.", "The remaining notes are on the crystal's structure and ground state.", "r²SCAN can give a metal moments that are too large, or that the real one lacks, and can choose the wrong order."], "caution": "The crystal's structure or ground state is in some doubt; see the notes after the results.", "structure": {"cell": {"a": 3.908, "c": 11.605}, "sites": [["Mn", "2g", 0, 0, 0.3316], ["Pd", "1c", 0.5, 0.5, 0], ["Pd", "2e", 0, 0.5, 0.5], ["Pd", "2h", 0.5, 0.5, 0.3328], ["Pd", "4i", 0, 0.5, 0.1645], ["Ga", "1a", 0, 0, 0]], "relaxed_in": "r²SCAN", "starting_structure": "a guess, made by putting other elements into a known structure and scaling its cell"}, "values": {"filled_shells": {"Mn 3d": {"electrons_per_atom": 5.4, "centre_eV": -2.88, "lower_mark_eV": -4.6, "upper_mark_eV": -1.0}, "Pd 4d": {"electrons_per_atom": 9.3, "centre_eV": -2.71, "lower_mark_eV": -4.7, "upper_mark_eV": -0.8}, "Ga 4s": {"electrons_per_atom": 1.2, "centre_eV": -6.43, "lower_mark_eV": -8.4, "upper_mark_eV": -0.6}, "Ga 4p": {"electrons_per_atom": 2.0, "centre_eV": -3.9, "lower_mark_eV": -5.7, "upper_mark_eV": -1.2}}, "states_at_the_fermi_level_per_eV_per_atom": 0.77, "mean_states_per_eV_per_atom_in_ranges_from_the_fermi_level": {"−1.5 to 0 eV": 1.38, "−0.3 to 0 eV": 0.93, "0 to 0.3 eV": 0.54, "0 to 1.5 eV": 0.29}, "shares_at_the_fermi_level_percent": {"Pd 4d": 80, "Mn 3d": 4, "Ga 4p": 2, "Ga 4s": 1, "the rest": 13}, "states_at_the_fermi_level_per_eV_per_atom_of_its_element": {"Mn 3d": 0.19, "Pd 4d": 0.83, "Ga 4s": 0.086, "Ga 4p": 0.2}}, "ground_state": {"method": "r²SCAN", "program": "our DFT code", "energy_above_hull_meV_per_atom": 19, "magnetic_order": "ferromagnetic", "kind_of_order_is_decided_in_this_method": false}, "notes_on_the_results": {"notes": ["Within 1.5 eV of the Fermi level the density of states, per eV and atom and averaged over about 0.1 eV, is highest (2.10) at the lower end of that range. Within 1.5 eV of the Fermi level it is lowest (0.18) at +1.10 eV.", "The remaining notes are on the crystal's structure and ground state.", "The magnetic order is undecided, since the lowest states are too close to rank with confidence."]}, "run_times": {"this_property": ["Our DFT code, r²SCAN single point with density of states (12 atoms, 243 k-points, 1,734-point k-mesh for the density of states, spin-polarised): 68 s on 16 vCPUs (Intel Xeon)."]}}